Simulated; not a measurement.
{"series": "Adsorption of C2H4 on fluorinated crystalline oxides", "what_changes": "the oxide", "about": "These values are gathered from the members' own records, and the series may have further members that aren't given here. A pair of members is compared in the methods that have both. The methods disagree on it if two put it in opposite orders, each by more than any stated margin, and it's otherwise too close to tell if one is within that margin. Signs are counted likewise. A percentage is null where the mean size is within the margin. Agreement between methods doesn't show that they're right.", "quantities": [{"quantity": "adsorption energy, in eV", "methods_and_checks": ["Plane-wave PAW DFT, with one adsorbate in a periodic slab's cell. A learned potential proposed the poses, r²SCAN+rVV10 relaxed the best, and the other functionals took its lowest structure, which they relaxed again on metals and left as it was elsewhere, so another form may be lower in them. Each value is for the lowest structure found in which the adsorbate stays whole, counted from the clean slab and the free adsorbate, and is negative for binding. A member that reacted in every start, or in effect in its lowest structure, is missing. Reactions weren't searched for and no barrier was calculated, so a member with no remark on a lower product may be only metastable too. Members can also differ in their cell, as each one's coverage shows, and unlike surfaces in their slab's thickness and in how fully they're ended."], "members": [{"member": "fluorinated α-Al₂O₃(0001), with 15.3 bridging F per nm²", "note": "0.7 per nm²; no bond to the surface; its class is unchecked against measurements", "r²SCAN+rVV10": -0.18, "rev-vdW-DF2": -0.15, "RPBE-D3": -0.18, "HSE06-D3": -0.21, "ωB97M-V": -0.19}, {"member": "α-cristobalite SiO₂(101) with 4.9 F per nm²", "note": "0.6 per nm²; no bond to the surface; its class is unchecked against measurements", "r²SCAN+rVV10": -0.26, "rev-vdW-DF2": -0.21, "RPBE-D3": -0.24, "HSE06-D3": -0.27, "ωB97M-V": -0.26}, {"member": "fluorinated anatase TiO₂(101), with 5.2 terminal F and 5.2 bridging F per nm²", "note": "0.9 per nm²; no bond to the surface; its class is unchecked against measurements", "r²SCAN+rVV10": -0.23, "rev-vdW-DF2": -0.18, "RPBE-D3": -0.23, "HSE06-D3": -0.27, "ωB97M-V": -0.22}, {"member": "fluorinated wurtzite ZnO(10-10), with 11.9 F per nm²", "note": "0.7 per nm²; C bonded to the surface's Zn at 2.29 Å, with 1 Zn–O bond of the slab opened; counted from a metastable form of the clean slab; its class is unchecked against measurements", "r²SCAN+rVV10": -0.66, "rev-vdW-DF2": -0.62, "RPBE-D3": -0.63, "HSE06-D3": -0.63, "ωB97M-V": -0.64}, {"member": "fluorinated β-Ga₂O₃(010), with 2.9 terminal F and 8.7 bridging F per nm²", "note": "0.7 per nm²; C bonded to the surface's Ga at 2.28 Å, with 1 Ga–F bond of the slab opened; counted from a metastable form of the clean slab; its class is unchecked against measurements", "r²SCAN+rVV10": -0.84, "rev-vdW-DF2": -0.66, "RPBE-D3": -0.5, "HSE06-D3": -0.74, "ωB97M-V": -0.78}, {"member": "fluorinated bixbyite Y₂O₃(111), with 3.1 bridging F per nm²", "note": "0.5 per nm²; C bonded to the surface's Y at 3.05 Å; its class is unchecked against measurements", "r²SCAN+rVV10": -0.57, "rev-vdW-DF2": -0.48, "RPBE-D3": -0.55, "HSE06-D3": -0.63, "ωB97M-V": -0.58}, {"member": "fluorinated monoclinic ZrO₂(-111), with 18.0 F per nm²", "note": "0.8 per nm²; no bond to the surface; counted from a metastable form of the clean slab; its class is unchecked against measurements", "r²SCAN+rVV10": -0.48, "rev-vdW-DF2": -0.34, "RPBE-D3": -0.31, "HSE06-D3": -0.5, "ωB97M-V": -0.51}, {"member": "fluorinated rutile SnO₂(110), with 4.7 terminal F and 4.7 bridging F per nm²", "note": "0.8 per nm²; no bond to the surface; its class is unchecked against measurements", "r²SCAN+rVV10": -0.43, "rev-vdW-DF2": -0.44, "RPBE-D3": -0.4, "HSE06-D3": -0.39, "ωB97M-V": -0.35}, {"member": "fluorinated monoclinic HfO₂(-111), with 18.3 F per nm²", "note": "0.8 per nm²; no bond to the surface; counted from a metastable form of the clean slab; its class is unchecked against measurements", "r²SCAN+rVV10": -0.48, "rev-vdW-DF2": -0.32, "RPBE-D3": -0.29, "HSE06-D3": -0.48, "ωB97M-V": -0.5}], "agreement": {"margin": 0.05, "all methods": {"on_each_member's_sign": {"agree": 9, "disagree": 0}, "on_each_pair's_order": {"agree": 26, "disagree": 3, "too_close_to_tell": 7}}, "rev-vdW-DF2 against r²SCAN+rVV10": {"on_each_member's_sign": {"agree": 9, "disagree": 0}, "on_each_pair's_order": {"agree": 29, "disagree": 0, "too_close_to_tell": 7}, "mean_difference": 0.0811, "mean_absolute_difference_as_percent_of_the_mean_size": 18.2, "mean_absolute_difference_in_changes_between_members_as_percent_of_their_mean_size": 30.2}, "RPBE-D3 against r²SCAN+rVV10": {"on_each_member's_sign": {"agree": 9, "disagree": 0}, "on_each_pair's_order": {"agree": 28, "disagree": 1, "too_close_to_tell": 7}, "mean_difference": 0.0889, "mean_absolute_difference_as_percent_of_the_mean_size": 19.4, "mean_absolute_difference_in_changes_between_members_as_percent_of_their_mean_size": 48.7}, "HSE06-D3 against r²SCAN+rVV10": {"on_each_member's_sign": {"agree": 9, "disagree": 0}, "on_each_pair's_order": {"agree": 30, "disagree": 0, "too_close_to_tell": 6}, "mean_difference": 0.00111, "mean_absolute_difference_as_percent_of_the_mean_size": 8.0, "mean_absolute_difference_in_changes_between_members_as_percent_of_their_mean_size": 22.2}, "ωB97M-V against r²SCAN+rVV10": {"on_each_member's_sign": {"agree": 9, "disagree": 0}, "on_each_pair's_order": {"agree": 31, "disagree": 0, "too_close_to_tell": 5}, "mean_difference": 0.0111, "mean_absolute_difference_as_percent_of_the_mean_size": 5.8, "mean_absolute_difference_in_changes_between_members_as_percent_of_their_mean_size": 16.5}}}]}